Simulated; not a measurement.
{"property": "how strain changes a point defect's energies", "host": "hexagonal La2O3", "formula": "La2O3", "defect": "Ge on a site of La", "symbol": "Ge_La", "method": "Plane-wave PAW DFT, in a supercell of 120 sites with one k-point away from Γ, Gaussian smearing of 0.01 eV and no symmetry, at 0 K and without vibrations, dispersion or spin–orbit coupling. Each charge starts from its own lowest site, structure and spin, which a search of many sites, rebonded shapes and random moves had found in r²SCAN and HSE06, without strain and with an older build. HSE06 relaxed the atoms to 0.005 eV/Å without strain, and to 0.01 at each strain of the series. DD-r²SCAN and r²SCAN each moved the atoms again, without strain. Each method has its own lattice and elastic constants, and its cutoff's middle is 510 eV in HSE06, 570 eV in DD-r²SCAN and 570 eV in r²SCAN. DD-r²SCAN is a dielectric-dependent global hybrid on r²SCAN, whose 22.5% of exact exchange is the inverse of r²SCAN's optical permittivity. Each relaxed cell was searched for lower electronic states. A strained one starts from the unstrained structure and magnetic order, so another form may come lower under strain. Dipoles come from the stress less the perfect supercell's, averaged over the defect's own symmetry. Charged formation energies have Kumagai and Oba's correction, with r²SCAN's static permittivity and its slope in the strain. Their dipoles take the band edge's own slope, in place of the program's estimated offset.", "known_error": "Against measurements, and as a share of their mean size, HSE06 missed the volumes of 12 dopants in Si, Ge, GaAs and diamond by 20% on average, the pressure shifts of 16 levels in Si, Ge, GaAs and InP by 19%, and the traceless dipoles of 6 defects in Si and diamond by 26%, with every clear sign right. Most of those levels' shifts are largely the band's own. No other host was checked, and so no oxide or nitride.", "definitions": "Strain and stress are positive in tension. The conventional cell's a lies along x and its b in the plane of x and y, and tensors are listed as xx, yy, zz, yz, xz and xy. The elastic dipole is minus the formation energy's slope in the strain, with the atoms' chemical potentials fixed. The relaxation volume is that energy's slope in the pressure, where 1 Å³ is 6.24 meV/GPa. It's the crystal's change of volume at a fixed number of sites. An atom's listed neighbours are only its nearest, and may leave out bonds that are over about a tenth longer. A charged defect's values depend on where its electrons go, and have the Fermi level tied to the valence band's top unless they name the conduction band. Where a strain splits either edge, dipoles and slopes take its mean, while the series takes the highest valence state and the lowest conduction one. In this host two valleys of the valence band's top are nearly level, so its slope is a blend of theirs. Under biaxial strain the crystal is a film on the named plane with a free face, and under uniaxial stress a bar along the named direction with free sides, both by linear elasticity. Slopes are for the printed orientation under each equivalent plane or direction. The series takes at each sign the one that lowers the energy most, as if the defect could turn. Each charge is oriented and turned by itself, so the difference of two charges' printed slopes needn't be a level's. The values hold only for the printed form and its copies under the host's symmetry. Any form on an unlike site or along an unlike bond wasn't strained, though it can lie close in energy and have slopes of the other sign.", "notes": [], "host_crystal": {"space_group": "P-3m1", "a_b_c_Å": {"HSE06": [3.919, 3.919, 6.139], "DD-r²SCAN": [3.923, 3.923, 6.111], "r²SCAN": [3.935, 3.935, 6.127]}, "volume_per_atom_Å3": {"HSE06": 16.33, "DD-r²SCAN": 16.29, "r²SCAN": 16.43}, "bulk_modulus_GPa": {"HSE06": 117, "DD-r²SCAN": 121, "r²SCAN": 116}, "elastic_constants_in_HSE06_GPa": {"C11": 215, "C12": 127, "C13": 83, "C14": 35, "C24": -35, "C33": 138, "C44": 63, "C56": 35, "C66": 44}, "band_gap_eV": {"HSE06": 5.28, "DD-r²SCAN": 6.05, "r²SCAN": 4.23}, "gap_under_pressure_meV_per_GPa": {"HSE06": 5.2, "DD-r²SCAN": 3.0, "r²SCAN": 1.8}, "dipole_to_add_per_unit_charge_for_the_conduction_band_in_HSE06_eV": [3.6, 3.6, -1.3, 0.0, 0.0, 0.0]}, "states": [{"charge": 1, "net_spin_μB": 0, "structure_in_HSE06": {"point_group_within_0.1_Å": "3m", "in_words": "One Ge has 4 O at 1.76 to 1.80 Å, and lies 0.79 Å from a site of La, which in the perfect crystal has 7 neighbours at a mean 2.53 Å. The host's other largest moves are O by 0.55 Å, O by 0.54 Å, O by 0.54 Å and O by 0.39 Å.", "nearest_atoms_Å": ["Ge 0.00 0.00 0.00", "O -1.51 -0.87 -0.27", "O 1.51 -0.87 -0.27", "O 0.00 1.74 -0.29", "O 0.00 0.01 1.80", "O 0.00 -2.64 -2.38"]}, "Bader_charges_and_volumes_in_HSE06": "Ge +2.45 e and 8.6 Å³; the perfect host's La +2.13 e and 18.6 Å³; the perfect host's O -1.42 e and 14.8 Å³", "elastic_dipole_eV": {"HSE06": [-7.0, -7.0, 5.3, 0.0, 0.0, 0.0], "DD-r²SCAN": [-8.8, -8.8, 4.5, 0.0, 0.0, 0.0], "r²SCAN": [-8.6, -8.6, 4.8, 0.0, 0.0, 0.0]}, "relaxation_volume_Å3": {"HSE06": 0.8, "DD-r²SCAN": -0.5, "r²SCAN": -0.1}, "relaxation_volume_with_the_Fermi_level_at_the_conduction_band_Å3": {"HSE06": 1.6, "DD-r²SCAN": 0.0, "r²SCAN": 0.2}, "slopes_of_the_formation_energy": {"meV_per_%_of_biaxial_strain": {"(0 0 1)": {"HSE06": 205, "DD-r²SCAN": 233, "r²SCAN": 233}}, "meV_per_%_of_strain_under_uniaxial_stress": {"[1 0 0], [1 1 0], [0 1 0]": {"HSE06": 35, "DD-r²SCAN": 45, "r²SCAN": 45}}}}, {"charge": -1, "net_spin_μB": 0, "structure_in_HSE06": {"point_group_within_0.1_Å": "m", "in_words": "One Ge has 2 O at 1.90 Å and 1 O at 2.06 Å, and lies 0.72 Å from a site of La, which in the perfect crystal has 7 neighbours at a mean 2.53 Å. The host's other largest moves are O by 0.97 Å, O by 0.42 Å, O by 0.42 Å and O by 0.39 Å.", "nearest_atoms_Å": ["Ge 0.00 0.00 0.00", "O 1.54 -0.47 1.01", "O -1.54 -0.47 1.01", "O 0.00 -1.78 -1.04", "O -2.31 1.90 -1.29", "O 0.00 0.65 3.74"]}, "Bader_charges_and_volumes_in_HSE06": "Ge +1.28 e and 16.6 Å³", "elastic_dipole_eV": {"HSE06": [3.4, 4.6, 4.2, -2.0, 0.0, 0.0], "DD-r²SCAN": [2.3, 3.6, 3.4, -2.1, 0.0, 0.0], "r²SCAN": [2.7, 3.8, 2.7, -1.9, 0.0, 0.0]}, "relaxation_volume_Å3": {"HSE06": 5.6, "DD-r²SCAN": 4.3, "r²SCAN": 4.0}, "relaxation_volume_with_the_Fermi_level_at_the_conduction_band_Å3": {"HSE06": 4.8, "DD-r²SCAN": 3.8, "r²SCAN": 3.7}, "slopes_of_the_formation_energy": {"meV_per_%_of_biaxial_strain": {"(0 0 1)": {"HSE06": -30, "DD-r²SCAN": -16, "r²SCAN": -31}}, "meV_per_%_of_strain_under_uniaxial_stress": {"[1 0 0]": {"HSE06": -14, "DD-r²SCAN": -10, "r²SCAN": -12}, "[1 1 0], [0 1 0]": {"HSE06": 0, "DD-r²SCAN": 0, "r²SCAN": -3}}}}, {"charge": -3, "net_spin_μB": 0, "structure_in_HSE06": {"point_group_within_0.1_Å": "1", "in_words": "One Ge has 2 O at 2.00 to 2.08 Å, and lies 1.03 Å from a site of La, which in the perfect crystal has 7 neighbours at a mean 2.53 Å. The host's other largest moves are O by 0.95 Å, O by 0.53 Å, O by 0.39 Å and O by 0.39 Å.", "nearest_atoms_Å": ["Ge 0.00 0.00 0.00", "O 1.97 -0.19 0.27", "O -0.09 -1.48 -1.47", "O -2.55 -0.37 0.55", "O -0.13 1.02 3.30", "O 2.14 2.36 -1.74", "O -2.40 2.34 -1.74"]}, "Bader_charges_and_volumes_in_HSE06": "Ge +0.25 e and 25.7 Å³", "elastic_dipole_eV": {"HSE06": [22.1, 21.8, 6.4, -1.2, 0.0, -1.7], "DD-r²SCAN": [21.6, 21.2, 4.9, -1.2, -0.2, -2.0], "r²SCAN": [22.4, 21.7, 3.1, -1.2, -0.2, -1.7]}, "relaxation_volume_Å3": {"HSE06": 16.9, "DD-r²SCAN": 14.5, "r²SCAN": 13.8}, "relaxation_volume_with_the_Fermi_level_at_the_conduction_band_Å3": {"HSE06": 14.4, "DD-r²SCAN": 13.1, "r²SCAN": 12.9}, "slopes_of_the_formation_energy": {"meV_per_%_of_biaxial_strain": {"(0 0 1)": {"HSE06": -361, "DD-r²SCAN": -366, "r²SCAN": -401}}, "meV_per_%_of_strain_under_uniaxial_stress": {"[1 0 0]": {"HSE06": -75, "DD-r²SCAN": -84, "r²SCAN": -92}, "[1 1 0]": {"HSE06": -30, "DD-r²SCAN": -37, "r²SCAN": -46}, "[0 1 0]": {"HSE06": -78, "DD-r²SCAN": -91, "r²SCAN": -92}}}}], "levels": [{"transition": "(+1/-1)", "above_the_valence_band_eV": {"HSE06": 3.43, "DD-r²SCAN": 3.97, "r²SCAN": 2.66}, "growth_of_its_distance_from_the_valence_band_meV_per_GPa": {"HSE06": 15, "DD-r²SCAN": 15, "r²SCAN": 13}, "growth_of_its_distance_from_the_conduction_band_meV_per_GPa": {"HSE06": -10, "DD-r²SCAN": -12, "r²SCAN": -11}}, {"transition": "(-1/-3)", "above_the_valence_band_eV": {"HSE06": 4.55, "DD-r²SCAN": 5.06, "r²SCAN": 3.77}, "growth_of_its_distance_from_the_valence_band_meV_per_GPa": {"HSE06": 35, "DD-r²SCAN": 32, "r²SCAN": 31}, "growth_of_its_distance_from_the_conduction_band_meV_per_GPa": {"HSE06": -30, "DD-r²SCAN": -29, "r²SCAN": -29}}], "agreement_of_the_methods": "Each of the defect's volumes and slopes has 3 methods. Of the 18 that aren't close to zero, they differ on the sign of 2 (the volume of the charge +1 and the volume of the charge +1 at the conduction band), and their range is a median 18% of the largest size. They agree on the order of the charges' volumes.", "series_in_HSE06": {"hydrostatic_pressure": {"volume_change_%": [-1.5, 0.0, 1.5], "pressure_GPa": [1.81, 0.0, -1.7], "band_gap_eV": [5.284, 5.28, 5.272], "charge_+1": {"change_in_formation_energy_meV": [4, 0, -22], "the_same_at_the_conduction_band_meV": [9, 0, -30], "mean_distance_from_Ge_to_its_4_nearest_O_Å": [1.77, 1.771, 1.773]}, "charge_-1": {"change_in_formation_energy_meV": [50, 0, -69], "mean_distance_from_Ge_to_its_3_nearest_O_Å": [1.956, 1.954, 1.952]}, "charge_-3": {"change_in_formation_energy_meV": [164, 0, -189], "mean_distance_from_Ge_to_its_2_nearest_O_Å": [2.043, 2.04, 2.039]}, "(+1/-1)_above_the_valence_band_eV": [3.454, 3.431, 3.408], "(-1/-3)_above_the_valence_band_eV": [4.603, 4.546, 4.486]}, "biaxial_strain_on_(0 0 1)": {"strain_%": [-2.0, -1.0, 0.0, 1.0, 2.0], "stress_GPa": [-5.24, -2.52, 0.0, 2.3, 4.39], "volume_change_per_unit_strain": 0.79, "band_gap_eV": [5.377, 5.353, 5.28, 5.163, 5.05], "rise_of_the_valence_top_beyond_its_mean_slope_meV": [62, 15, 0, 29, 56], "charge_+1": {"change_in_formation_energy_meV": [-433, -211, 0, 207, 358], "the_same_at_the_conduction_band_meV": [-336, -137, 0, 91, 128], "mean_distance_from_Ge_to_its_4_nearest_O_Å": [1.761, 1.767, 1.771, 1.775, 1.779]}, "charge_-1": {"change_in_formation_energy_meV": [-71, -2, 0, -75, -180], "mean_distance_from_Ge_to_its_3_nearest_O_Å": [1.985, 1.963, 1.954, 1.948, 1.942]}, "charge_-3": {"change_in_formation_energy_meV": [474, 301, 0, -462, -956], "mean_distance_from_Ge_to_its_2_nearest_O_Å": [2.053, 2.047, 2.04, 2.034, 2.026]}, "(+1/-1)_above_the_valence_band_eV": [3.612, 3.535, 3.431, 3.29, 3.162], "(-1/-3)_above_the_valence_band_eV": [4.819, 4.698, 4.546, 4.353, 4.159]}, "uniaxial_stress_along_[1 0 0]_unless_another_is_named": {"strain_%": [-1.0, 0.0, 1.0], "stress_GPa": [-0.83, 0.0, 0.81], "volume_change_per_unit_strain": 0.13, "band_gap_eV": [5.257, 5.28, 5.249], "rise_of_the_valence_top_beyond_its_mean_slope_meV": [35, 0, 14], "charge_+1": {"change_in_formation_energy_meV": [-3, 0, 43], "the_same_at_the_conduction_band_meV": [-26, 0, 13], "mean_distance_from_Ge_to_its_4_nearest_O_Å": [1.77, 1.771, 1.772]}, "charge_-1": {"direction": ["[1 1 0]", null, "[1 0 0]"], "change_in_formation_energy_meV": [-42, 0, -37], "mean_distance_from_Ge_to_its_3_nearest_O_Å": [1.956, 1.954, 1.953]}, "charge_-3": {"direction": ["[1 1 0]", null, "[0 1 0]"], "change_in_formation_energy_meV": [-84, 0, -127], "mean_distance_from_Ge_to_its_2_nearest_O_Å": [2.033, 2.04, 2.031]}, "(+1/-1)_above_the_valence_band_eV": [3.412, 3.431, 3.391], "(-1/-3)_above_the_valence_band_eV": [4.526, 4.546, 4.501]}}, "run_times": ["HSE06 relaxation and search for lower states of the perfect supercell, in the DFT code (120 atoms): 48 s on one H200.", "HSE06 relaxation and search for lower states, in the DFT code, 3 runs (120 atoms): 35 to 40 s each on one H200.", "HSE06 relaxations and searches for lower states under strain of the perfect supercell, in the DFT code, 5 runs (120 atoms): 47 to 87 s each on one H200.", "HSE06 relaxations and searches for lower states under strain, in the DFT code, 3 runs (120 atoms): 187 to 215 s each on one H200.", "DD-r²SCAN relaxation and search for lower states of the perfect supercell, in the DFT code (120 atoms): 39 s on one H200.", "DD-r²SCAN relaxation and search for lower states, in the DFT code, 3 runs (120 atoms): 43 to 46 s each on one H200.", "r²SCAN relaxation and search for lower states of the perfect supercell, in the DFT code (120 atoms): 177 s on 8 vCPUs (AMD EPYC).", "r²SCAN relaxation and search for lower states, in the DFT code, 3 runs (120 atoms): 209 to 338 s each on 8 vCPUs (AMD EPYC, Intel Xeon)."]}